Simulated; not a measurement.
{"formula": "PdSb2S4", "space_group": "P2_1/c", "property": "effective masses", "method": {"name": "r²SCAN+rVV10 without spin–orbit coupling or phonons, as the bare bands' conductivity masses, averaged over each edge's carriers at 300 K", "program": "The DFT code and BoltzTraP2 26.3.1"}, "notes": ["The layers lie in the bc plane.", "A carrier's mass is the harmonic mean over directions.", "The distance to the next band is the least at one k-point, among the states within 0.1 eV of the edge.", "Coordinates of k are in the reciprocal axes of the conventional cell.", "The remaining notes are on the crystal's structure and ground state.", "Without spin–orbit coupling, a narrow gap in r²SCAN+rVV10 of a compound of Sb, Te, Hg or Tl can be too wide as well as too narrow."], "caution": "Some of these results are doubtful; see the notes after them.", "values": {"electron_mass_mₑ": 0.81, "electron_masses_by_direction_mₑ": {"at 17° from c": 0.51, "at 17° from the normal to the bc plane": 1.0, "along b": 1.3}, "electron_mass_within_layers_mₑ": 0.76, "electron_density_of_states_mass_mₑ": 2.1, "effective_density_of_conduction_states_at_300_K_per_cm3": 7.9e+19, "conduction_bottom_at": "near k = (0.36, 0.17, 0.34)", "distance_to_the_next_conduction_band_eV": 0.13, "hole_mass_mₑ": 0.54, "hole_masses_by_direction_mₑ": {"along b": 0.35, "along [101]": 0.45, "at 20° from [10−1]": 2.0}, "hole_mass_within_layers_mₑ": 0.45, "hole_density_of_states_mass_mₑ": 0.67, "effective_density_of_valence_states_at_300_K_per_cm3": 1.4e+19, "valence_top_at": "zone-boundary point k = (0.5, 0, 0)", "distance_to_the_next_valence_band_eV": 0.68}, "structure": {"cell": {"a": 4.37, "b": 11.988, "c": 6.247, "beta": 97.14}, "sites": [["Pd", "2a", 0, 0, 0], ["Sb", "4e", 0.1462, 0.1499, 0.518], ["S", "4e", 0.1664, 0.6662, 0.6746], ["S", "4e", 0.2692, 0.5474, 0.2133]], "relaxed_in": "r²SCAN+rVV10", "starting_structure": "a guess, made by putting other elements into another crystal's structure, and relaxing or resizing it with learned potentials"}, "ground_state": {"method": "r²SCAN+rVV10", "program": "dft", "energy_above_hull_meV_per_atom": 0, "magnetic_order": "none"}, "notes_on_the_results": {"notes": ["The conduction band comes within 0.02 eV of its bottom at a point near k = (0.36, 0.17, 0.33) too.", "The gap of these bands, 0.79 eV, is well under HSE06's with spin–orbit coupling, 1.40, so their edges may be other states than the real ones, or have other shapes.", "The remaining notes are on the crystal's structure and ground state.", "The crystal's relaxation began in space group P-1 with 14 atoms in the primitive cell, and ended within 0.03 Å of the higher symmetry of space group P2_1/c."], "on_the_method": {"known_error": "These bands' gap is far from HSE06's, which our tests don't cover, and a light band's mass can then be off by a factor of two or more."}}, "run_times": {"this_property": ["r²SCAN+rVV10 single point with band energies, 6 runs (14 atoms, 72 k-points): from 8 s (bands at 1 k-point) to 29 s (bands at 320 k-points) on 16 vCPUs (AMD EPYC), summing to 1.9 min.", "BoltzTraP2, band interpolation and Boltzmann transport (14 atoms, 4 bands, 580 irreducible k-points): 6 s on 4 vCPUs (Intel Xeon).", "Together these used 31 vCPU-minutes."]}}